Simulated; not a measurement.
{"reaction": "SiH(N(CH3)2)3 + Br → Si(N(CH3)2)3 + HBr", "what": "Abstraction in the gas: Br takes H from Si.", "about": "One reaction of two uncharged molecules in the gas. The first is a precursor for atomic layer or chemical vapour deposition, a fragment of one or the product of its earlier exchanges, and the other a co-reactant, etchant, by-product or radical that it may meet. Such reactions run where doses overlap, and are only analogues of those on a surface. The reaction was listed by rule, so the same pair may react faster in another way, and its molecules may never have been made. Each is taken as a monomer, though some, such as BH3 and many of Al's, dimerise. Formulas show which atoms are joined, and no multiple bonds.", "method": {"program": "PySCF 2.15.1, in Gaussian basis sets with density fitting. Elements beyond Kr have scalar-relativistic core potentials, and lighter ones no relativity.", "search": "The learned potential OrbMol-v2 searched each molecule's shapes, conformers and spins. It sought the path from random guesses with the bonds half made, and by drawing the free molecules together, and followed each saddle down on both sides. Isomers of one complex are taken to interconvert freely.", "structures": "The lowest few forms of each molecule and the lowest path's saddles were relaxed in ωB97X-D3(BJ), in def2-TZVP with def2-SVP on C and H. So were that path's intermediates, and the reactants' complex and the deepest one where the potential binds them by over 34 kJ/mol, in one whole spin. That functional also gave the harmonic vibrations (by finite differences), the dipoles, the Mayer bond orders and the Hirshfeld charges, whose free atoms are spherical, spin-restricted Hartree–Fock ones.", "energies": "Single points on those structures in def2-TZVPD, with no counterpoise correction. ωB97M-V is the main method, and each molecule has the spin that is lowest in it. Open shells are unrestricted, and so is a singlet saddle, pair's complex or molecule with a partly filled d shell, where ωB97X-D3(BJ) finds that lower. Those states were tested for stability only in that functional, from which the others start. The d⁰ molecules of Cr, Ru and Os were tested too, unless a doubt says otherwise, but are taken as open shells only where all four functionals prefer that by 8 kJ/mol or more, since exact exchange favours it. Other singlet molecules are restricted and untested. r²SCAN has no exact exchange, and usually puts barriers too low. Spin–orbit coupling is left out, but for the levels of free O, OH and halogen atoms, which are from separate first-order PBE0 runs in our DFT code.", "thermal_terms": "Ideal gases at 1 bar, of rigid rotors with unscaled harmonic vibrations, each in one conformer. The entropy of modes under about 100 cm⁻¹ is damped by Grimme's formula. All the methods share these terms.", "rates": "Transition-state theory from the free reactants over each saddle, with Eckart's tunnelling. That is in series with their meeting, as hard spheres 5 Å across, and with the products' parting, by detailed balance with such a meeting (or for a single product, with its falling apart at kT/h). They're forward rates, in the limit of high pressure, with any complex in a steady state. An error of 10 kJ/mol changes one eightfold at 300 °C. The shared entropies' error can be tenfold too, and isn't in the spread."}, "known_errors": ["Against measurements on small molecules, ωB97M-V missed three of our five marks. Its reaction enthalpies are off by 7 kJ/mol on average (8%) in 27 cases with no transition metal, which passed, and by 20 (24%) in 14 with one, which missed. Its 16 rates of abstraction are off threefold on average, which passed. Its 12 other rates are off twentyfold, and their changes between like cases by 106%, which missed. The worst are its only two of transition metals: Ti(NMe2)4 with NH3 is ten million times too slow, for no known reason, and Fe(CO)4 with H2, which changes spin, 20,000 times too fast. Its 20 activation energies are off by 7 kJ/mol (42%), which missed. In that order CCSD(T), which lacks that Ti case, is off by 6%, 16%, elevenfold, eightfold and 21%. Four more cases have no calculated rate. Nearly all the rates are of silanes and germanes, and none is of Mo, W, Ru, Rh or Ir, nor of an exchange between centres, a silylation, an addition to an oxo or a transfer of O.", "In 47 random cases with a rate, most of them small, a separate search from other random starts gave one over ten times higher in 1 (2%), by 300,000 times, and over ten times lower in 2.", "DFT refines only the potential's lowest saddle for a stage, unless that fails. "], "molecules": {"SiH(N(CH3)2)3": {"spin": "singlet", "reacting_bonds": ["Si–H 1.49 Å, order 0.97"], "charges_e": ["Si +0.41"], "dipole_D": 1.03, "symmetry_number": 3}, "Br": {"spin": "doublet", "dipole_D": 0.0, "symmetry_number": 1}, "Si(N(CH3)2)3": {"spin": "doublet", "dipole_D": 1.0, "symmetry_number": 3}, "HBr": {"spin": "singlet", "reacting_bonds": ["Br–H 1.42 Å, order 0.99"], "charges_e": ["Br -0.10"], "dipole_D": 0.95, "symmetry_number": 1}}, "reaction_enthalpy_at_298_K_kJ_mol": {"ωB97M-V": 42.8, "PW6B95-D3(BJ)": 25.2, "PBE0-D3(BJ)": 17.1, "r²SCAN-D4": 7.8, "range": "35.0 kJ/mol, 151% of their mean size", "signs": "agree"}, "of_which_zero_point_kJ_mol": -9.4, "reaction_entropy_at_298_K_J_mol_K": 43.9, "ωB97M-V_reaction_free_energy_at_1_bar_kJ_mol": {"100 °C": 26.6, "200 °C": 22.5, "300 °C": 18.4, "400 °C": 14.5}, "paths": [{"whole_spin": "doublet", "tries": 76, "path": "The lowest found. A lower one may exist.", "stages": [{"no_barrier": "On the potential the free products can fall together into the reactants' complex with no barrier. ωB97X-D3(BJ) single points at 17 places on that approach, from +4 to -80 kJ/mol over those molecules in their lowest spins, show none over 4 kJ/mol, though one between two of them wouldn't show, and that functional and basis tend to bind more than ωB97M-V does."}], "lowest_complexes_found": [{"what": "the reactants' complex", "enthalpy_over_the_free_reactants_at_298_K_kJ_mol": {"ωB97M-V": -49.9, "PW6B95-D3(BJ)": -64.4, "PBE0-D3(BJ)": -66.3, "r²SCAN-D4": -79.1, "range": "29.2 kJ/mol, 45% of their mean size", "signs": "agree"}, "entropy_at_298_K_J_mol_K": -120.3, "parting": ["Si–H 1.48 Å, order 1.00"], "forming": ["Br–H 3.13 Å, order 0.00"], "other_bonds_between_the_two": ["N–Br 2.54 Å, order 0.41"], "charge_on_the_first_reactants_atoms_e": 0.22, "spin_on_them": 0.41}]}], "rates": {"no_saddle": "The methods enter only by the reaction's free energy, so their agreement says nothing of the rate's error.", "°C": [100, 200, 300, 400], "log10_rate_constant_cm3_per_molecule_and_s": {"ωB97M-V": [-13.2, -12.0, -11.1, -10.5], "PW6B95-D3(BJ)": [-10.8, -10.1, -9.8, -9.6], "PBE0-D3(BJ)": [-9.9, -9.6, -9.5, -9.4], "r²SCAN-D4": [-9.5, -9.5, -9.4, -9.4], "range": [3.7, 2.5, 1.7, 1.1]}, "ωB97M-V_log10_chance_per_collision": [-3.7, -2.5, -1.7, -1.2], "ωB97M-V_limited_at_300_°C_by": "the products' parting, so this is only a ceiling, and the need to line up can make the real rate far lower"}, "run_times": ["search over shapes, conformers and spins, with the learned potential OrbMol-v2, 2 runs (28 to 29 atoms): 83 to 133 s each on 16 vCPUs (AMD EPYC).", "ωB97X-D3(BJ) relaxations and vibrations, and single points in four functionals, in PySCF, 2 runs (28 to 29 atoms): 1,733 to 2,529 s each on 16 vCPUs (AMD EPYC).", "ωB97X-D3(BJ) relaxations and vibrations, and single points in four functionals, in PySCF, 2 runs (1 to 2 atoms): 7 to 10 s each on 4 vCPUs (AMD EPYC).", "search over shapes, conformers and spins, with the learned potential OrbMol-v2 (2 atoms): 14 s on 4 vCPUs (AMD EPYC).", "search for a reaction's path, with the learned potential OrbMol-v2 (30 atoms): 1,089 s on 16 vCPUs (AMD EPYC).", "ωB97X-D3(BJ) single points along a path, in PySCF (30 atoms): 1,743 s on 16 vCPUs (AMD EPYC).", "ωB97X-D3(BJ) relaxation of a complex, its vibrations, and single points in four functionals, in PySCF (30 atoms): 6,178 s on 16 vCPUs (AMD EPYC)."]}